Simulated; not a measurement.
{"material": "Pm-3m NiAl(110) on I-42d ZnGeAs₂(110)", "family": "metals on semiconductors and insulators", "design": {"substrate": "ZnGeAs2", "film": "NiAl", "fit": 1}, "method": "One abrupt interface between two stoichiometric slabs in vacuum, at 0 K, with the film strained to the substrate. Indices are on the axes of each space group's standard setting. Each crystal was relaxed beforehand in r²SCAN+rVV10 in VASP. The learned potential PET-MAD ranked its faces and endings, and with D3 chose the arrangement, and but for magnetic metals and some other magnets set the film's thinning and inner displacements and each slab's far face, which DFT holds as they are. r²SCAN+rVV10 in our DFT code (PAW, 480 eV, dipole correction) relaxed up to 6 Å on each side of the interface, and the same atoms of each slab alone, for up to three pairs of endings. The values are those of the pair with the highest work of separation less the cost of its two cuts, which is the potential's less what the bare slabs gain in DFT. Band edges are those of the unstrained bulk crystals in HSE06, plus any spin–orbit shift from r²SCAN in VASP, lined up by the atoms' potentials in each slab's middle, and followed to the interface along any field there.", "check_against_measurements": {"summary": "The barriers were compared with published measurements on 249 pairs, whatever face was measured and with a pair's two barriers related by its measured gap, and were 0.45 eV off for electrons and 0.53 for holes (root mean square), with the largest misses on wide gaps. Their differences between two substrates under one metal beat predicting none, though for electrons only narrowly without the gaps of over 5 eV, but those between two metals on one substrate didn't: they were 0.44 eV off against 0.38, though 70% of those measured at 0.2 eV or more had the right sign. The works were compared with those of 62 pairs, mostly from liquid drops on ceramics or glass and then raised by 28% (the median by which the solid metals' calculated surface energies exceed their liquids' measured surface tensions), and were 0.76 J/m² too high on average, most of all on nitrides, SiC and diamond, and their differences were worse than predicting none (1.04 against 0.54 J/m²). The dipole is unchecked. Where two metals' barriers were calculated to differ by 0.65 eV or more, the measured difference was typically a third of that, so a ranking of metals is the calculation's, and may not hold in real contacts. The 25 electron barriers that were calculated at 0.6 eV or less, with 1.5 eV or more for holes, were 0.5 eV too low on average. About a fifth of the library was added after this comparison: most of its magnets, ordered alloys and semimetals, every crystal of over 24 atoms, and those with Pr, Nd or a noble gas. Eleven electron barriers with those metals, seven of them Cr's, were then 0.77 eV off, or 0.43 without Cr on BN, which was 2.2 eV too low. Three more were stopped unfinished.", "properties": {"electron barrier": {"bar": "missed, with an error in a change of substrate of 0.63 eV, against a bar of 0.40 and 1.31 for predicting no change", "least_change_taken_as_resolved": "0.65 eV"}, "hole barrier": {"bar": "missed, with an error in a change of substrate of 0.80 eV, against a bar of 0.40 and 1.71 for predicting no change", "least_change_taken_as_resolved": "0.8 eV"}}, "failed": {"a barrier's change between two metals on one substrate": "an error of 0.44 eV, against a bar of 0.40 and 0.38 for predicting no change", "work of separation": "an error in a change of 1.04 J/m², against a bar of 0.45 and 0.54 for predicting no change"}}, "known_limit": "Against measurements of liquid metals on crystals with a gap, this method's works of separation did worse than predicting no change. They are those of ideal, clean faces, and can be many times the measured ones, above all on diamond, SiC and nitrides. Our DFT code often warns that a k-mesh, which is shifted off Γ, lacks the crystal's symmetry. For 107 bulk crystals with that warning, the HSE06 gaps were within 0.1 eV of VASP's. Its effect on the slabs is untested.", "warnings": ["Nothing tests how far the two crystals would react in time, or whether this interface could be grown. Other faces, endings or oxygen contents can give very different values."], "substrate": {"formula": "ZnGeAs2", "space_group": "I-42d", "lattice_lengths_A": [5.655, 5.655, 11.166], "face": "(110)", "cells_in_the_ending": 1, "outer_planes_before_relaxing": "ZnGeAs₂, ZnGeAs₂ at 2.0 Å", "on_the_relaxed_bare_face": "each element's outermost atom lies at a depth of 0.0 Å for As, 0.8 Å for Zn and 0.8 Å for Ge", "hse06_gap_eV": 1.02, "r2scan_rvv10_gap_without_spin_orbit_coupling_eV": 0.65, "spin_orbit_coupling_included": true, "bare_ionisation_energy_eV": 5.14, "bare_electron_affinity_eV": 4.12}, "film": {"formula": "NiAl", "space_group": "Pm-3m", "lattice_lengths_A": [2.857, 2.857, 2.857], "face": "(110)", "cells_in_the_ending": 1, "outer_planes_before_relaxing": "NiAl, NiAl at 2.0 Å", "on_the_relaxed_bare_face": "each element's outermost atom lies at a depth of 0.0 Å for Al and 0.2 Å for Ni", "note": "The lattice lengths are the unstrained crystal's, and the bare levels the strained film's.", "bare_work_function_eV": 4.88}, "fit": "4 cells of NiAl(110) on 1 of ZnGeAs₂(110), with [1-1-2] along [1-11], in 44.6 Å² and 96 atoms; the film is strained by −1.0% and −2.3% in the plane and +1.2% along its normal", "values": {"electron_barrier_eV": 0.37, "hole_barrier_eV": 0.65, "work_of_separation_J_per_m2": 1.54, "shortest_distance_across_A": 2.41, "interface_dipole_eV": 0.38}, "standard_errors": {}, "definitions": {"electron_barrier_eV": "The substrate's conduction edge less the Fermi level.", "hole_barrier_eV": "The Fermi level less the substrate's valence edge.", "work_of_separation_J_per_m2": "The energy to part the interface into two relaxed slabs, with the film still strained.", "shortest_distance_across_A": "The shortest distance between an atom of the substrate and one of the film.", "interface_dipole_eV": "How far joining raises the film's levels against the substrate's, from where a common vacuum level puts them."}, "search": ["the learned potential PET-MAD, with D3's dispersion, relaxed 32 placings, and has a work of separation of 1.57 J/m² for this one", "ZnGeAs₂ ends, before relaxing and in one cell of its face, in ZnGeAs₂, ZnGeAs₂ at 2.0 Å", "NiAl ends, before relaxing and in one cell of its face, in NiAl, NiAl at 2.0 Å"], "other_endings": [], "bonding": "shortest distance across 2.41 Å (Ni–As, the film's atom first); contacts within 1.17 times their covalent radii and 0.7 Å of both atoms' shortest: Ni–As 9.0 per nm² at 2.41–2.80 Å, Ni–Ge 2.2 per nm² at 2.51 Å, Ni–Zn 2.2 per nm² at 2.53 Å, Al–As 4.5 per nm² at 2.60–2.64 Å, Al–Ge 4.5 per nm² at 2.70 Å, Al–Zn 4.5 per nm² at 2.70–2.71 Å", "structure": {"cell_A": [[6.867, 0.0, 0.0], [-2.21, 6.502, 0.0], [0.0, 0.0, 48.0]], "symbols": "As Zn Ge As As Zn Ge As As Zn Ge As As Zn Ge As As Zn Ge As As Zn Ge As As Zn Ge As As Zn Ge As As Zn Ge As As Zn Ge As As Zn Ge As As Zn Ge As Ni Al Ni Al Ni Al Ni Al Ni Al Ni Al Ni Al Ni Al Ni Al Ni Al Ni Al Ni Al Ni Al Ni Al Ni Al Ni Al Ni Al Ni Al Ni Al Ni Al Ni Al Ni Al Ni Al Ni Al", "substrate_atoms": 48, "positions_from_the_learned_potential_A": [[1.35, 3.98, 6.63], [-0.75, 3.07, 7.4], [1.51, 6.15, 7.42], [5.85, 0.65, 6.86], [2.32, 0.85, 8.97], [2.26, 3.31, 8.85], [-2.17, 6.49, 8.96], [4.6, 4.05, 9.0], [5.75, 0.8, 10.98], [1.24, 6.5, 10.99], [5.75, 3.24, 10.98], [1.19, 4.05, 10.96], [4.63, 4.06, 12.98], [0.0, -0.0, 12.98], [2.33, 3.25, 12.98], [2.3, 0.81, 12.98], [1.2, 4.07, 14.97], [-1.11, 3.25, 14.98], [3.43, -0.0, 14.98], [5.73, 0.81, 14.98], [2.3, 0.81, 16.97], [2.33, 3.25, 16.98], [0.0, -0.0, 16.98], [4.63, 4.07, 16.98], [5.73, 0.81, 18.97], [1.22, 6.5, 18.98], [-1.11, 3.25, 18.98], [1.19, 4.06, 18.98], [4.63, 4.06, 20.97], [0.0, -0.0, 20.98], [2.33, 3.25, 20.98], [2.3, 0.81, 20.98], [1.2, 4.07, 22.97], [-1.11, 3.25, 22.97], [3.43, 0.0, 22.97], [5.73, 0.81, 22.98], [2.28, 0.83, 24.98], [2.37, 3.26, 24.94], [4.65, 6.49, 24.96], [4.66, 4.06, 24.98], [5.68, 0.82, 26.95], [3.37, 0.01, 26.98], [-1.01, 3.25, 26.95], [1.25, 4.1, 26.93], [4.74, 4.02, 28.99], [-0.05, 0.14, 28.94], [2.36, 3.38, 28.97], [2.35, 0.81, 29.12], [4.14, 1.3, 41.22], [1.84, 0.49, 41.37], [0.76, 6.18, 39.22], [3.0, 2.11, 39.27], [4.14, 1.3, 37.23], [1.84, 0.49, 37.22], [0.76, 6.17, 35.2], [3.0, 2.11, 35.19], [4.17, 1.3, 33.18], [1.83, 0.5, 33.18], [0.76, 6.22, 31.18], [3.04, 2.11, 31.25], [4.2, 6.18, 41.22], [1.9, 5.37, 41.37], [3.03, 4.55, 39.22], [5.27, 0.49, 39.27], [4.2, 6.17, 37.23], [1.9, 5.36, 37.22], [3.04, 4.55, 35.19], [5.28, 0.48, 35.2], [4.19, 6.17, 33.18], [1.9, 5.37, 33.16], [2.96, 4.53, 31.12], [5.26, 0.49, 31.1], [1.87, 2.93, 41.22], [-0.43, 2.12, 41.37], [0.7, 1.3, 39.22], [0.73, 3.74, 39.27], [1.87, 2.92, 37.23], [-0.43, 2.11, 37.22], [0.71, 1.31, 35.19], [0.73, 3.74, 35.2], [1.84, 2.92, 33.17], [-0.43, 2.11, 33.11], [0.68, 1.25, 31.07], [0.72, 3.75, 31.09], [-0.4, 4.55, 41.22], [4.17, 3.74, 41.37], [5.3, 2.92, 39.22], [-1.54, 5.36, 39.27], [-0.4, 4.55, 37.23], [4.17, 3.74, 37.22], [5.3, 2.92, 35.18], [-1.53, 5.36, 35.19], [-0.39, 4.56, 33.16], [4.17, 3.75, 33.15], [5.31, 2.96, 31.08], [-1.53, 5.36, 31.18]], "relaxed_positions_A": [[1.35, 3.98, 6.63], [-0.75, 3.07, 7.4], [1.51, 6.15, 7.42], [5.85, 0.65, 6.86], [2.32, 0.85, 8.97], [2.26, 3.31, 8.85], [-2.17, 6.49, 8.96], [4.6, 4.05, 9.0], [5.75, 0.8, 10.98], [1.24, 6.5, 10.99], [5.75, 3.24, 10.98], [1.19, 4.05, 10.96], [4.63, 4.06, 12.98], [0.0, 0.0, 12.98], [2.33, 3.25, 12.98], [2.3, 0.81, 12.98], [1.2, 4.07, 14.97], [-1.11, 3.25, 14.98], [3.43, 0.0, 14.98], [5.73, 0.81, 14.98], [2.3, 0.81, 16.97], [2.33, 3.25, 16.98], [0.0, 0.0, 16.98], [4.63, 4.07, 16.98], [5.73, 0.81, 18.97], [1.22, 6.5, 18.98], [-1.11, 3.25, 18.98], [1.19, 4.06, 18.98], [4.63, 4.06, 20.97], [0.0, 0.0, 20.98], [2.33, 3.25, 20.98], [2.3, 0.81, 20.98], [1.2, 4.07, 22.97], [-1.11, 3.25, 22.97], [3.43, 0.0, 22.97], [5.73, 0.81, 22.98], [2.27, 0.83, 24.97], [2.37, 3.26, 24.94], [4.64, 6.49, 24.97], [4.66, 4.06, 24.98], [5.67, 0.82, 26.94], [3.36, -0.01, 26.98], [-1.02, 3.25, 26.95], [1.24, 4.08, 26.93], [4.72, 4.05, 28.98], [-0.03, 0.16, 28.91], [2.35, 3.38, 28.98], [2.35, 0.83, 29.12], [4.15, 1.3, 41.25], [1.85, 0.49, 41.41], [0.77, 6.17, 39.26], [3.01, 2.11, 39.31], [4.15, 1.3, 37.26], [1.85, 0.48, 37.25], [0.77, 6.16, 35.23], [3.01, 2.1, 35.21], [4.18, 1.28, 33.18], [1.84, 0.49, 33.19], [0.76, 6.23, 31.17], [3.05, 2.11, 31.27], [4.21, 6.18, 41.25], [1.91, 5.37, 41.41], [3.04, 4.55, 39.26], [5.28, 0.49, 39.31], [4.2, 6.17, 37.26], [1.9, 5.36, 37.25], [3.04, 4.55, 35.22], [5.28, 0.48, 35.22], [4.2, 6.17, 33.18], [1.9, 5.36, 33.16], [2.98, 4.52, 31.13], [5.27, 0.5, 31.1], [1.88, 2.93, 41.25], [-0.42, 2.12, 41.41], [0.71, 1.3, 39.26], [0.74, 3.74, 39.31], [1.88, 2.92, 37.26], [-0.42, 2.11, 37.25], [0.71, 1.31, 35.21], [0.73, 3.74, 35.21], [1.85, 2.92, 33.18], [-0.42, 2.1, 33.11], [0.7, 1.25, 31.07], [0.73, 3.75, 31.11], [-0.39, 4.55, 41.25], [4.18, 3.74, 41.41], [5.31, 2.92, 39.26], [-1.53, 5.36, 39.31], [-0.39, 4.55, 37.26], [4.17, 3.74, 37.25], [5.3, 2.91, 35.2], [-1.53, 5.36, 35.21], [-0.4, 4.55, 33.14], [4.17, 3.74, 33.17], [5.32, 2.98, 31.05], [-1.53, 5.37, 31.18]], "largest_force_eV_per_A": 0.013}, "run_times": ["structure search with the learned potential PET-MAD and D3 (96 atoms): 156 s on 16 vCPUs (AMD EPYC).", "r²SCAN+rVV10 potentials and edges of a bulk crystal in our DFT code (8 atoms): 7 s on 16 vCPUs (Intel Xeon).", "HSE06 band edges of a bulk crystal in our DFT code (8 atoms): 28 s on 16 vCPUs (Intel Xeon).", "r²SCAN+rVV10 relaxation of a slab in our DFT code, 3 runs (48 to 96 atoms): 126 to 1,168 s each on 16 vCPUs (Intel Xeon).", "r²SCAN+rVV10 single point of a slab in our DFT code, 3 runs (48 to 96 atoms): 110 to 781 s each on 16 vCPUs (Intel Xeon)."]}